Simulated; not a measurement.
{"series": "Competing phases: rock-salt CaO with n times 1 Ba for Ca, with its cations in a quasi-random order, stress-free", "what_changes": "the share", "about": "These values are gathered from the members' own records, and the series may have further members that aren't given here. A pair of members is compared in the methods that have both. The methods disagree on it if two put it in opposite orders, each by more than any stated margin, and it's otherwise too close to tell if one is within that margin. Signs are counted likewise. A percentage is null where the mean size is within the margin. Agreement between methods doesn't show that they're right.", "quantities": [{"quantity": "its energy over the compounds into which it could split, in meV per formula unit", "methods_and_checks": ["DFT in VASP at 0 K, in small ordered cells, from structures that the learned potential PET-MAD proposed. Each functional has its own relaxations, but for HSE06, which is on the r²SCAN+rVV10 structures. For such cells it has no check against measurements. A doped cell is one arrangement in one shape of cell, either of which can decide the sign of a change."], "members": [{"member": "n = 1 in 16 formula units, Ca₁₅BaO₁₆", "r²SCAN+rVV10": 73.2, "PBEsol": 66.2, "LDA": 73.1, "HSE06": 69.3}, {"member": "n = 2 in 16 formula units, Ca₁₄Ba₂O₁₆", "r²SCAN+rVV10": 121.6, "PBEsol": 109.7, "LDA": 120.5, "HSE06": 114.9}, {"member": "n = 4 in 16 formula units, Ca₁₂Ba₄O₁₆", "note": "As the cell repeats, its added Ba atoms form endless rows of sites under 4 Å apart.", "r²SCAN+rVV10": 192.8, "PBEsol": 171.7, "LDA": 185.0, "HSE06": 184.3}, {"member": "n = 8 in 16 formula units, Ca₈Ba₈O₁₆", "note": "As the cell repeats, its added Ba atoms form an endless network of sites under 4 Å apart.", "r²SCAN+rVV10": 234.0, "PBEsol": 205.8, "LDA": 219.6, "HSE06": 225.8}], "agreement": {"margin": 1.5, "all methods": {"on_each_member's_sign": {"agree": 4, "disagree": 0}, "on_each_pair's_order": {"agree": 6, "disagree": 0}}, "PBEsol against r²SCAN+rVV10": {"on_each_member's_sign": {"agree": 4, "disagree": 0}, "on_each_pair's_order": {"agree": 6, "disagree": 0}, "mean_difference": -17.1, "mean_absolute_difference_as_percent_of_the_mean_size": 11.0, "mean_absolute_difference_in_changes_between_members_as_percent_of_their_mean_size": 13.2}, "LDA against r²SCAN+rVV10": {"on_each_member's_sign": {"agree": 4, "disagree": 0}, "on_each_pair's_order": {"agree": 6, "disagree": 0}, "mean_difference": -5.85, "mean_absolute_difference_as_percent_of_the_mean_size": 3.8, "mean_absolute_difference_in_changes_between_members_as_percent_of_their_mean_size": 9.0}, "HSE06 against r²SCAN+rVV10": {"on_each_member's_sign": {"agree": 4, "disagree": 0}, "on_each_pair's_order": {"agree": 6, "disagree": 0}, "mean_difference": -6.82, "mean_absolute_difference_as_percent_of_the_mean_size": 4.4, "mean_absolute_difference_in_changes_between_members_as_percent_of_their_mean_size": 2.8}}}]}